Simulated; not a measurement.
{"formula": "Y8PdAu2", "space_group": "C2/m", "property": "magnetic ground state among collinear orders", "method": {"name": "r²SCAN", "program": "dft", "known_error": "On metals with no moment on V to Ni or in an f shell in our tests, it told rightly whether a magnet has a net moment or is an antiferromagnet in 4 of 7, gave moments to 7 of 18 that have no magnetic order, and made weak magnets' moments several times too large. Its competing phases and elements may have used any of our builds. Put on one zero, their energies agreed within 0.13 meV per atom in nine of ten, but about one magnetic run in fifty ended in another state."}, "notes": ["The moments are spins alone, and a site's is that within a sphere whose radius is about 0.4 of its atom's shortest bond.", "A label such as Y1 counts that element's sites, in the structure's order."], "caution": "Some of these results are doubtful; see the notes after them.", "values": {"magnetic_order": "antiferromagnetic", "kind_of_order_is_decided_in_this_method": true, "net_moment_μB_per_formula_unit": 0.0, "site_moments_μB": {"Y1": [0.15, -0.15], "Y2": [0.01, -0.01], "Y3": [0.02, -0.02], "Y4": [0.05, -0.05], "Pd": [0.07, -0.07]}, "with_spin_orbit": {"sizes_of_spin_moments_μB": {"Y": {"from": 0.0, "to": 0.15}}}, "without_it_on_the_same_k_points": {"sizes_of_spin_moments_μB": {"Y": {"from": 0.0, "to": 0.15}}}, "list_of_orders": [{"order": "the ground state's order (spins opposed in none of the Y1–Y1 pairs at 5.12 Å, none at 6.06 Å and all at 6.10 Å)", "energy_meV_per_magnetic_atom": -5.8}, {"order": "parallel spins", "energy_meV_per_magnetic_atom": 0}, {"order": "spins opposed in all of the Y1–Y1 pairs at 5.12 Å, none at 6.06 Å and half at 6.10 Å", "energy_meV_per_magnetic_atom": 1.6}, {"order": "spins opposed in all of the Y4–Y4 pairs at 3.42 Å, none of the Y1–Y1 pairs at 5.12 Å, all at 6.06 Å and none at 6.10 Å", "energy_meV_per_magnetic_atom": 5.2}]}, "structure": {"cell": {"a": 17.704, "b": 5.124, "c": 6.849, "beta": 105.18}, "sites": [["Y", "4i", 0.0894, 0, 0.4427], ["Y", "4i", 0.1639, 0, 0.9707], ["Y", "4i", 0.2966, 0, 0.6768], ["Y", "4i", 0.4678, 0, 0.2145], ["Pd", "2a", 0, 0, 0], ["Au", "4i", 0.3119, 0, 0.2717]], "relaxed_in": "r²SCAN", "starting_structure": "a guess, made by putting other elements into a known structure and scaling its cell"}, "ground_state": {"method": "r²SCAN", "program": "dft", "energy_above_hull_meV_per_atom": 59}, "notes_on_the_results": {"notes": ["The values with spin–orbit coupling rest on a further run, with no atom moved and the spins started along c. All the others leave it out. A first run with the coupling lost most or all of the spin moments, or their order, so the values with it are from a repeat, which used direct minimisation and ended lower in energy.", "By their coarse meshes of k-points, the list's energies can be several meV off.", "Spins are parallel out to 6.06 Å, and opposed in all of the Y1–Y1 pairs at 6.10 Å and in none at 6.18 Å. Each spin is spread over several atoms or lies between them. The spin density's absolute value adds up to 1.64 μB per formula unit, and the moments within atomic spheres, without their signs, to 0.51. The state that counts as parallel spins has a net moment of 1.18 μB per formula unit, though part of that state's own spin density is opposed, so that its absolute value adds up to 1.60. DFT often gives a metal weak moments that the real one lacks, so this one's may not be real.", "This is the lowest state found from 20 collinear starts. The list's distances and energies, per magnetic atom, are from rougher runs with fewer k-points, on the structure relaxed from parallel spins. With the full k-points, and relaxed only where that promised a gain, this state lies 5.8 meV per magnetic atom below parallel spins. Relaxing this order promised next to no gain, so its structure is the one to which the parallel start relaxed. Most of the moment lies outside the spheres of the atoms that count as magnetic, so these energies aren't couplings between those atoms' spins. The list leaves out the starts that lost their opposed spins, or that were compared only on other k-points, and some higher states. On the structure relaxed from parallel spins, this order lies 5.8 meV per magnetic atom below them with the full k-points, and 6.0 below them with a finer mesh. The atoms that count as magnetic here are 1/4 of the Y."]}}